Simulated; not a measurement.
{"series": "Diffusion of Ar along the Σ3 (111)[1-10] symmetric tilt boundary of metals", "what_changes": "the host", "about": "These values are gathered from the members' own records, and the series may have further members that aren't given here. A pair of members is compared in the methods that have both. The methods disagree on it if two put it in opposite orders, each by more than any stated margin, and it's otherwise too close to tell if one is within that margin. Signs are counted likewise. A percentage is null where the mean size is within the margin. Agreement between methods doesn't show that they're right.", "quantities": [{"quantity": "activation energy in the easiest direction, in eV", "methods_and_checks": ["r²SCAN forms and saddles in the DFT code, from a learned potential's search, with the other methods as single points on those structures, scaled to their own lattices. They're at 0 K, with one defect in a small periodic cell. Each activation energy counts from the lowest state in its own cell, so a boundary that binds the mover can have a higher one than the crystal and still carry more. H, B, C, N and O were made to travel only as interstitials. This sort missed its lab check, of activation energies in metals. Differences between guests in one metal were off by 0.41 eV, or 148% of their measured size. Differences between metals' self-diffusion were off by 0.50 eV, or 54% of their measured size. Most guests' measurements are of the triple product, which includes segregation, and were compared with the route's top over the guest in the perfect crystal. The median of three of our higher-energy boundaries stood for a polycrystal. Each was taken in its easiest direction, though a real polycrystal needs the harder ones too."], "agreement": {"margin": 0.05, "all methods": {"on_each_pair's_order": {"agree": 2, "disagree": 0, "too_close_to_tell": 1}}, "PBEsol against r²SCAN": {"on_each_pair's_order": {"agree": 2, "disagree": 0, "too_close_to_tell": 1}, "mean_difference": -0.01, "mean_absolute_difference_as_percent_of_the_mean_size": 10.0}, "RPBE against r²SCAN": {"on_each_pair's_order": {"agree": 3, "disagree": 0}, "mean_difference": 0.03, "mean_absolute_difference_as_percent_of_the_mean_size": 8.7}}}, {"quantity": "segregation energy of the lowest state, in eV (negative where it's bound)", "methods_and_checks": ["r²SCAN forms and saddles in the DFT code, from a learned potential's search, with the other methods as single points on those structures, scaled to their own lattices. They're at 0 K, with one defect in a small periodic cell. Each activation energy counts from the lowest state in its own cell, so a boundary that binds the mover can have a higher one than the crystal and still carry more. H, B, C, N and O were made to travel only as interstitials. This sort missed its lab check, of activation energies in metals. Differences between guests in one metal were off by 0.41 eV, or 148% of their measured size. Differences between metals' self-diffusion were off by 0.50 eV, or 54% of their measured size. Most guests' measurements are of the triple product, which includes segregation, and were compared with the route's top over the guest in the perfect crystal. The median of three of our higher-energy boundaries stood for a polycrystal. Each was taken in its easiest direction, though a real polycrystal needs the harder ones too."], "agreement": {"margin": 0.05, "all methods": {"on_each_pair's_order": {"agree": 3, "disagree": 0}}, "PBEsol against r²SCAN": {"on_each_pair's_order": {"agree": 3, "disagree": 0}, "mean_difference": 0.17, "mean_absolute_difference_as_percent_of_the_mean_size": 14.4}, "RPBE against r²SCAN": {"on_each_pair's_order": {"agree": 3, "disagree": 0}, "mean_difference": 0.08, "mean_absolute_difference_as_percent_of_the_mean_size": 6.8}}}, {"quantity": "activation energy in the easiest direction less the perfect crystal's, in eV"}, {"quantity": "activation energy of that mover's dilute flux in the easiest direction less the perfect crystal's, in eV (with the segregation energy counted)"}]}